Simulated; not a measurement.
{"reaction": "WHCp2I + HI → WCp2I2 + H2", "what": "Protolysis in the gas: the I of HI takes the place of H on W, and that leaves with its H.", "abbreviations": {"Cp": "cyclopentadienyl, C5H5"}, "about": "One reaction of two uncharged molecules in the gas. The first is a precursor for atomic layer or chemical vapour deposition, a fragment of one or the product of its earlier exchanges, and the other a co-reactant, etchant, by-product or radical that it may meet. Such reactions run where doses overlap, and are only analogues of those on a surface. The reaction was listed by rule, so the same pair may react faster in another way, and its molecules may never have been made. Each is taken as a monomer, though some, such as BH3 and many of Al's, dimerise. Formulas show which atoms are joined, and no multiple bonds.", "method": {"program": "PySCF 2.15.1, in Gaussian basis sets with density fitting. Elements beyond Kr have scalar-relativistic core potentials, and lighter ones no relativity.", "search": "The learned potential OrbMol-v2 searched each molecule's shapes, conformers and spins. It sought the path from random guesses with the bonds half made, and by drawing the free molecules together, and followed each saddle down on both sides. Isomers of one complex are taken to interconvert freely.", "structures": "The lowest few forms of each molecule and the lowest path's saddles were relaxed in ωB97X-D3(BJ), in def2-TZVP with def2-SVP on C and H. So were that path's intermediates, and the reactants' complex and the deepest one where the potential binds them by over 34 kJ/mol, in one whole spin. That functional also gave the harmonic vibrations (by finite differences), the dipoles, the Mayer bond orders and the Hirshfeld charges, whose free atoms are spherical, spin-restricted Hartree–Fock ones.", "energies": "Single points on those structures in def2-TZVPD, with no counterpoise correction. ωB97M-V is the main method, and each molecule has the spin that is lowest in it. Open shells are unrestricted, and so is a singlet saddle, pair's complex or molecule with a partly filled d shell, where ωB97X-D3(BJ) finds that lower. Those states were tested for stability only in that functional, from which the others start. The d⁰ molecules of Cr, Ru and Os were tested too, unless a doubt says otherwise, but are taken as open shells only where all four functionals prefer that by 8 kJ/mol or more, since exact exchange favours it. Other singlet molecules are restricted and untested. r²SCAN has no exact exchange, and usually puts barriers too low. Spin–orbit coupling is left out, but for the levels of free O, OH and halogen atoms, which are from separate first-order PBE0 runs in our DFT code.", "thermal_terms": "Ideal gases at 1 bar, of rigid rotors with unscaled harmonic vibrations, each in one conformer. The entropy of modes under about 100 cm⁻¹ is damped by Grimme's formula. All the methods share these terms.", "rates": "Transition-state theory from the free reactants over each saddle, with Eckart's tunnelling. That is in series with their meeting, as hard spheres 5 Å across, and with the products' parting, by detailed balance with such a meeting (or for a single product, with its falling apart at kT/h). They're forward rates, in the limit of high pressure, with any complex in a steady state. An error of 10 kJ/mol changes one eightfold at 300 °C. The shared entropies' error can be tenfold too, and isn't in the spread."}, "known_errors": ["Against measurements on small molecules, ωB97M-V missed three of our five marks. Its reaction enthalpies are off by 7 kJ/mol on average (8%) in 27 cases with no transition metal, which passed, and by 20 (24%) in 14 with one, which missed. Its 16 rates of abstraction are off threefold on average, which passed. Its 12 other rates are off twentyfold, and their changes between like cases by 106%, which missed. The worst are its only two of transition metals: Ti(NMe2)4 with NH3 is ten million times too slow, for no known reason, and Fe(CO)4 with H2, which changes spin, 20,000 times too fast. Its 20 activation energies are off by 7 kJ/mol (42%), which missed. In that order CCSD(T), which lacks that Ti case, is off by 6%, 16%, elevenfold, eightfold and 21%. Four more cases have no calculated rate. Nearly all the rates are of silanes and germanes, and none is of Mo, W, Ru, Rh or Ir, nor of an exchange between centres, a silylation, an addition to an oxo or a transfer of O.", "In 47 random cases with a rate, most of them small, a separate search from other random starts gave one over ten times higher in 1 (2%), by 300,000 times, and over ten times lower in 2.", "DFT refines only the potential's lowest saddle for a stage, unless that fails. "], "molecules": {"WHCp2I": {"spin": "singlet", "reacting_bonds": ["W–H 1.69 Å, order 0.88"], "charges_e": ["W +0.23"], "dipole_D": 5.59, "symmetry_number": 1}, "HI": {"spin": "singlet", "reacting_bonds": ["H–I 1.61 Å, order 0.99"], "dipole_D": 0.51, "symmetry_number": 1}, "WCp2I2": {"spin": "singlet", "reacting_bonds": ["W–I 2.77 Å, order 0.90"], "charges_e": ["W +0.27"], "dipole_D": 7.18, "symmetry_number": 2}, "H2": {"spin": "singlet", "reacting_bonds": ["H–H 0.76 Å, order 1.00"], "dipole_D": 0.0, "symmetry_number": 2}}, "reaction_enthalpy_at_298_K_kJ_mol": {"ωB97M-V": -52.9, "PW6B95-D3(BJ)": -63.1, "PBE0-D3(BJ)": -54.2, "r²SCAN-D4": -49.1, "range": "14.0 kJ/mol, 26% of their mean size", "signs": "agree"}, "of_which_zero_point_kJ_mol": -5.9, "reaction_entropy_at_298_K_J_mol_K": -37.1, "ωB97M-V_reaction_free_energy_at_1_bar_kJ_mol": {"100 °C": -38.8, "200 °C": -35.0, "300 °C": -31.4, "400 °C": -27.9}, "paths": [{"whole_spin": "singlet", "tries": 232, "path": "The lowest found. A lower one may exist.", "stages": [{"imaginary_mode_cm-1": "506i", "enthalpy_over_the_free_reactants_at_298_K_kJ_mol": {"ωB97M-V": 113.9, "PW6B95-D3(BJ)": 97.2, "PBE0-D3(BJ)": 109.3, "r²SCAN-D4": 108.7, "range": "16.7 kJ/mol, 16% of their mean size", "signs": "agree"}, "of_which_zero_point_kJ_mol": 2.1, "entropy_at_298_K_J_mol_K": -135.4, "parting": ["W–H 2.59 Å, order 0.15", "H–I 2.63 Å, order 0.00"], "forming": ["W–I 3.61 Å, order 0.48", "H–H 0.77 Å, order 0.80"], "other_bonds_between_the_two": ["W–H 2.56 Å, order 0.16"], "charge_on_the_first_reactants_atoms_e": 0.53, "structure_Å": "W 0.00 0.00 0.00; C -1.31 -1.60 -0.82; H -0.98 -2.63 -0.99; C -1.98 -1.11 0.36; H -2.17 -1.68 1.27; C -2.37 0.23 0.14; H -2.81 0.90 0.88; C -1.92 0.63 -1.13; H -2.02 1.63 -1.55; C -1.31 -0.51 -1.75; H -0.97 -0.57 -2.78; C 2.27 0.24 0.25; H 2.79 -0.11 1.14; C 1.80 1.55 0.03; H 1.81 2.37 0.75; C 1.15 1.60 -1.22; H 0.64 2.47 -1.63; C 1.28 0.30 -1.82; H 0.99 0.04 -2.83; C 1.95 -0.57 -0.90; H 2.27 -1.60 -1.07; H 0.23 0.57 2.51; I 0.66 -1.98 1.84; I -1.06 3.31 0.97; H -0.06 1.23 2.24"}], "lowest_complexes_found": [{"what": "the reactants' complex", "enthalpy_over_the_free_reactants_at_298_K_kJ_mol": {"ωB97M-V": -20.2, "PW6B95-D3(BJ)": -23.0, "PBE0-D3(BJ)": -27.3, "r²SCAN-D4": -23.8, "range": "7.1 kJ/mol, 30% of their mean size", "signs": "agree"}, "entropy_at_298_K_J_mol_K": -138.5, "parting": ["W–H 1.70 Å, order 0.82", "H–I 1.64 Å, order 0.87"], "forming": ["W–I 4.40 Å, order 0.06", "H–H 1.63 Å, order 0.05"], "charge_on_the_first_reactants_atoms_e": 0.04}]}], "rates": {"°C": [100, 200, 300, 400], "log10_rate_constant_cm3_per_molecule_and_s": {"ωB97M-V": [-29.4, -25.9, -23.6, -21.9], "PW6B95-D3(BJ)": [-27.1, -24.1, -22.1, -20.6], "PBE0-D3(BJ)": [-28.8, -25.4, -23.2, -21.6], "r²SCAN-D4": [-28.7, -25.3, -23.1, -21.5], "range": [2.3, 1.8, 1.5, 1.3]}, "ωB97M-V_log10_chance_per_collision": [-19.8, -16.3, -14.0, -12.4], "ωB97M-V_limited_at_300_°C_by": "a saddle", "ωB97M-V_tunnelling_factor_at_the_highest_saddle": [1.2, 1.1, 1.1, 1.1]}, "run_times": ["search over shapes, conformers and spins, with the learned potential OrbMol-v2, 4 runs (2 to 23 atoms): 7 to 153 s each on 4 vCPUs (Intel Xeon).", "ωB97X-D3(BJ) relaxations and vibrations, and single points in four functionals, in PySCF (23 atoms): 6,625 s on 8 vCPUs (AMD EPYC).", "ωB97X-D3(BJ) relaxations and vibrations, and single points in four functionals, in PySCF, 2 runs (2 atoms): 8 to 11 s each on 4 vCPUs (AMD EPYC).", "ωB97X-D3(BJ) relaxations and vibrations, and single points in four functionals, in PySCF (23 atoms): 7,460 s on 16 vCPUs (AMD EPYC).", "search for a reaction's path, with the learned potential OrbMol-v2, 2 runs (25 atoms): 1,497 to 1,600 s each on 16 vCPUs (AMD EPYC).", "ωB97X-D3(BJ) saddle search and vibrations, and single points in four functionals, in PySCF (25 atoms): 3,228 s on 16 vCPUs (AMD EPYC).", "ωB97X-D3(BJ) relaxation of a complex, its vibrations, and single points in four functionals, in PySCF (25 atoms): 5,936 s on 16 vCPUs (Intel Xeon)."]}